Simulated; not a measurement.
{"formula": "ScMnNiGe2", "space_group": "I-4m2", "property": "altermagnetism and spin splitting", "method": {"name": "r²SCAN", "program": "dft", "known_error": "Its classing of a given order agreed with a second analysis for all 137 antiferromagnets in our tests, so it is as sure as the calculated order and structure."}, "notes": ["In the calculated order, spins are opposed in half of the Mn–Mn pairs at 3.86 Å and in half at 5.46 Å. The real crystal's pattern can be another.", "The remaining notes are on the crystal's structure and ground state.", "r²SCAN can give a metal moments that are too large, or that the real one lacks, and can choose the wrong order."], "caution": "The crystal's structure or ground state is in some doubt; see the notes after the results.", "structure": {"cell": {"a": 3.861, "c": 10.58}, "sites": [["Sc", "2a", 0, 0, 0], ["Mn", "2c", 0, 0.5, 0.25], ["Ni", "2d", 0, 0.5, 0.75], ["Ge", "4e", 0, 0, 0.3867]], "relaxed_in": "r²SCAN", "starting_structure": "a guess, made by putting other elements into a known structure and scaling its cell"}, "values": {"is_altermagnet": false, "largest_spin_moment_within_a_sphere_μB": 3.41}, "ground_state": {"method": "r²SCAN", "program": "dft", "energy_above_hull_meV_per_atom": 53, "magnetic_order": "antiferromagnetic"}, "notes_on_the_results": {"notes": ["It isn't an altermagnet, since a translation takes one spin's atoms to the other's, which makes the two spins' bands the same at every k-point. None of the orders that were searched is one.", "The remaining notes are on the crystal's structure and ground state.", "A non-collinear magnetic order, of which none was calculated, is likely to be lower.", "In its magnetic order, a distortion strains the crystal by up to 0.5% and shifts atoms by up to 0.01 Å, which is averaged out in the structure that is given."]}}